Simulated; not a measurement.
{"property": "how strain changes a point defect's energies", "host": "zinc-blende GaAs", "formula": "GaAs", "defect": "Si on a site of Ga paired with Zn on a site of Ga", "symbol": "Si_Ga–Zn_Ga", "method": "Plane-wave PAW DFT, in a supercell of 256 sites with one k-point away from Γ, Gaussian smearing of 0.01 eV and no symmetry, at 0 K and without vibrations, dispersion or spin–orbit coupling. Each charge starts from its own lowest site, structure and spin, which a search of many sites, rebonded shapes and random moves had found in r²SCAN and HSE06, without strain and with an older build. HSE06 relaxed the atoms to 0.005 eV/Å without strain, and to 0.01 at each strain of the series. DD-r²SCAN and r²SCAN each moved the atoms again, without strain. Each method has its own lattice and elastic constants, and its cutoff's middle is 390 eV in HSE06, 450 eV in DD-r²SCAN and 450 eV in r²SCAN. DD-r²SCAN is a dielectric-dependent global hybrid on r²SCAN, whose 8.6% of exact exchange is the inverse of r²SCAN's optical permittivity. G₀W₀ gives only the slope of the host's gap, on r²SCAN's orbitals and lattice and among 6×6×6 k-points, and warned that its gap or screening isn't converged. Each relaxed cell was searched for lower electronic states. A strained one starts from the unstrained structure and magnetic order, so another form may come lower under strain. Dipoles come from the stress less the perfect supercell's, averaged over the defect's own symmetry.", "known_error": "Against measurements, and as a share of their mean size, HSE06 missed the volumes of 12 dopants in Si, Ge, GaAs and diamond by 20% on average, the pressure shifts of 16 levels in Si, Ge, GaAs and InP by 19%, and the traceless dipoles of 6 defects in Si and diamond by 26%, with every clear sign right. Most of those levels' shifts are largely the band's own. No other host was checked, and so no oxide or nitride.", "definitions": "Strain and stress are positive in tension. The conventional cell's a lies along x and its b in the plane of x and y, and tensors are listed as xx, yy, zz, yz, xz and xy. The elastic dipole is minus the formation energy's slope in the strain, with the atoms' chemical potentials fixed. The relaxation volume is that energy's slope in the pressure, where 1 Å³ is 6.24 meV/GPa. It's the crystal's change of volume at a fixed number of sites. An atom's listed neighbours are only its nearest, and may leave out bonds that are over about a tenth longer. Under biaxial strain the crystal is a film on the named plane with a free face, and under uniaxial stress a bar along the named direction with free sides, both by linear elasticity. Slopes are for the printed orientation under each equivalent plane or direction. The series takes at each sign the one that lowers the energy most, as if the defect could turn.", "notes": [], "host_crystal": {"space_group": "F-43m", "a_b_c_Å": {"HSE06": [5.684, 5.684, 5.684], "DD-r²SCAN": [5.658, 5.658, 5.658], "r²SCAN": [5.668, 5.668, 5.668]}, "volume_per_atom_Å3": {"HSE06": 22.95, "DD-r²SCAN": 22.64, "r²SCAN": 22.76}, "bulk_modulus_GPa": {"HSE06": 72, "DD-r²SCAN": 75, "r²SCAN": 72}, "elastic_constants_in_HSE06_GPa": {"C11": 117, "C12": 50, "C44": 60}, "band_gap_eV": {"HSE06": 1.28, "DD-r²SCAN": 1.4, "r²SCAN": 0.96}, "gap_under_pressure_meV_per_GPa": {"HSE06": 117.0, "DD-r²SCAN": 113.9, "r²SCAN": 110.7, "G₀W₀": 123.9}}, "states": [{"charge": 0, "net_spin_μB": 0, "structure_in_HSE06": {"point_group_within_0.04_Å": "m", "in_words": "One Si has 4 As at 2.37 to 2.40 Å, and lies on a site of Ga, which in the perfect crystal has 4 neighbours at a mean 2.46 Å. One Zn has 4 As at 2.44 to 2.49 Å, and lies on a site of Ga, which in the perfect crystal has 4 neighbours at a mean 2.46 Å.", "nearest_atoms_Å": ["Si -1.42 -1.42 -0.03", "Zn 1.42 1.42 0.03", "As -0.04 -0.04 -1.37", "As -2.81 -2.81 -1.38", "As -0.04 -2.79 1.38", "As -2.79 -0.04 1.38", "As 2.85 0.01 1.41", "As 0.01 2.85 1.41", "As 2.82 2.82 -1.41"]}, "Bader_charges_and_volumes_in_HSE06": "Si +1.21 e and 14.6 Å³; Zn +0.61 e and 15.7 Å³; the perfect host's As -0.82 e and 29.4 Å³; the perfect host's Ga +0.82 e and 16.5 Å³", "elastic_dipole_eV": {"HSE06": [-1.8, -1.8, -2.1, 0.0, 0.0, 0.1], "DD-r²SCAN": [-1.9, -1.9, -2.1, 0.0, 0.0, 0.0], "r²SCAN": [-1.9, -1.9, -2.1, 0.0, 0.0, 0.0]}, "relaxation_volume_Å3": {"HSE06": -4.3, "DD-r²SCAN": -4.1, "r²SCAN": -4.3}, "slopes_of_the_formation_energy": {"meV_per_%_of_biaxial_strain": {"(0 0 1)": {"HSE06": 19, "DD-r²SCAN": 19, "r²SCAN": 20}, "(0 1 0), (1 0 0)": {"HSE06": 24, "DD-r²SCAN": 23, "r²SCAN": 24}}, "meV_per_%_of_strain_under_uniaxial_stress": {"[1 1 0]": {"HSE06": 9, "DD-r²SCAN": 9, "r²SCAN": 9}, "[1 -1 0]": {"HSE06": 10, "DD-r²SCAN": 10, "r²SCAN": 10}, "[1 0 -1], [0 1 1], [0 1 -1], [1 0 1]": {"HSE06": 12, "DD-r²SCAN": 12, "r²SCAN": 12}}}}], "agreement_of_the_methods": "Each of the defect's volumes and slopes has 3 methods. Of the 6 that aren't close to zero, they agree on every sign, and their range is a median 2% of the largest size.", "series_in_HSE06": {"hydrostatic_pressure": {"volume_change_%": [-1.5, 0.0, 1.5], "pressure_GPa": [1.12, 0.0, -1.04], "band_gap_eV": [1.413, 1.285, 1.158], "charge_0": {"change_in_formation_energy_meV": [-30, 0, 28], "mean_distance_from_Si_to_its_4_nearest_As_Å": [2.382, 2.393, 2.404], "mean_distance_from_Zn_to_its_4_nearest_As_Å": [2.442, 2.456, 2.469]}}, "biaxial_strain_on_(0 0 1)_unless_another_is_named": {"strain_%": [-2.0, -1.0, 0.0, 1.0, 2.0], "stress_GPa": [-2.67, -1.29, 0.0, 1.2, 2.32], "volume_change_per_unit_strain": 1.15, "band_gap_eV": [1.392, 1.342, 1.285, 1.114, 0.947], "charge_0": {"plane": ["(0 1 0)", "(0 1 0)", null, "(0 0 1)", "(0 0 1)"], "change_in_formation_energy_meV": [-52, -25, 0, 18, 34], "mean_distance_from_Si_to_its_4_nearest_As_Å": [2.376, 2.385, 2.393, 2.401, 2.409], "mean_distance_from_Zn_to_its_4_nearest_As_Å": [2.436, 2.446, 2.456, 2.467, 2.479]}}, "uniaxial_stress_along_[1 1 0]_unless_another_is_named": {"strain_%": [-1.0, 0.0, 1.0], "stress_GPa": [-1.25, 0.0, 1.19], "volume_change_per_unit_strain": 0.56, "band_gap_eV": [1.27, 1.285, 1.2], "charge_0": {"direction": ["[0 1 1]", null, "[1 1 0]"], "change_in_formation_energy_meV": [-12, 0, 8], "mean_distance_from_Si_to_its_4_nearest_As_Å": [2.389, 2.393, 2.397], "mean_distance_from_Zn_to_its_4_nearest_As_Å": [2.451, 2.456, 2.462]}}}, "run_times": ["HSE06 relaxation and search for lower states of the perfect supercell, in the DFT code (256 atoms): 90 s on one H200.", "HSE06 relaxation and search for lower states, in the DFT code (256 atoms): 100 s on one H100.", "HSE06 relaxations and searches for lower states under strain of the perfect supercell, in the DFT code, 5 runs (256 atoms): 169 to 315 s each on one H200.", "HSE06 relaxations and searches for lower states under strain, in the DFT code (256 atoms): 721 s on one H100.", "DD-r²SCAN relaxation and search for lower states of the perfect supercell, in the DFT code (256 atoms): 122 s on one H200.", "DD-r²SCAN relaxation and search for lower states, in the DFT code (256 atoms): 151 s on one H100.", "r²SCAN relaxation and search for lower states of the perfect supercell, in the DFT code (256 atoms): 281 s on 32 vCPUs (AMD EPYC).", "r²SCAN relaxation and search for lower states, in the DFT code (256 atoms): 552 s on 32 vCPUs (AMD EPYC 9755)."]}